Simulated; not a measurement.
{"title": "Diffusion of Ir through Ta₂C, as an interstitial", "series": ["Guests in Ta₂C, between the sites", "Ir in conducting carbides, between the sites"], "method": "Plane-wave PAW DFT in our DFT code, in a neutral periodic cell of the ideal crystal, of fixed size, at 0 K, with no zero-point energy or spin–orbit coupling. The learned potentials PET-MAD-S 1.6 and PET-OMat-S 1.0 proposed starting structures, and give none of the values. r²SCAN relaxed them with quicker settings: a 2×2×2 k-mesh, a smearing of 0.2 eV, coarser grids, larger cores for a host's late metals, and plane waves that fade out around 390 eV. r²SCAN's energies are single points at those structures, on a 6×6×6 mesh (interpolated from a coarser one) with that cutoff at 570 eV and a search for lower electronic and magnetic states, and are extrapolated from a smearing of 0.1 eV to none. PBEsol, RPBE and optB86b-vdW gave single points on the coarse mesh, with spin only where r²SCAN has moments and with those structures stretched to each one's own lattice, and take r²SCAN's correction for the mesh. Tantalum has 13 valence electrons.", "search": "As the barrier was high, each potential led a search of its own. In the one that is kept, the potential found 19 forms and tried 96 paths between them. Over both, r²SCAN made 59 relaxations, screened the saddles that could matter by single points, and made 40 climbing-image elastic bands, from bent starts. No saddle's vibrations were calculated. The search lets the guest push out a host atom that stays near, but adds no other defect to the ideal crystal. This is diffusion through the perfect lattice, while in a real film grain boundaries are often much faster.", "definitions": "The migration barrier is the highest saddle of the lowest path found on which the guest can travel without end, over the defect's lowest form. The highest saddle over the guest's own element is the solution energy plus the barrier. The guest comes from face-centred cubic Ir. The host's formation energy takes its carbon from diamond. A relaxation volume is by how much the defect would swell the crystal at a fixed shape (which the bulk modulus also assumes), and directions are on the conventional cell's three axes.", "known_errors": "Interstitials' barriers in compounds haven't been checked against measurements. In tests, a final mesh 1.6 times as dense moved 9 barriers by 0.01 eV on average (0.4% of their size, and 0.03 eV at most), and 21 vacancies' formation energies by 0.03 eV on average (1.4% of their size, and 0.13 eV at most). Cells of twice the size moved 14 barriers by 0.09 eV on average (3.0% of their size, and 0.39 eV at most), and 12 vacancies' formation energies by 0.07 eV on average (2.3% of their size, and 0.29 eV at most). VASP in our DFT code's place moved 7 barriers by 0.01 eV on average (0.3% of their size, and 0.02 eV at most), and 4 vacancies' formation energies by 0.01 eV on average (0.3% of their size, and 0.02 eV at most). The search can miss a lower path or form. Of 53 routes that a test searched again, twice as hard and with other potentials, 4 ended with a saddle or a resting form over 0.1 eV lower, and 2 with one that much higher, by up to 23% of the barrier. ", "host": {"name": "Ta₂C", "structure": "anti-CdI₂ type", "space_group": "P-3m1 (164)", "r²SCAN lattice constants, Å": [3.11, 3.11, 4.942], "r²SCAN bulk modulus, GPa": 270, "supercell": "108 sites, at least 11.85 Å from their images", "formation energy, eV per atom": {"r²SCAN": -0.73, "PBEsol": -0.67, "RPBE": -0.66, "optB86b-vdW": -0.66}, "r²SCAN mean Bader charges, e": {"Ta": 1.0, "C": -2.0}, "r²SCAN chemical potentials, in eV from the pure elements'": {"Ta-rich": {"Ta": 0.0, "C": -2.19}, "C-rich": {"Ta": -1.1, "C": 0.0}}}, "values": {"migration barrier, eV": {"r²SCAN": 3.69, "PBEsol": 3.57, "RPBE": 3.45, "optB86b-vdW": 3.46}, "solution energy, eV": {"r²SCAN": 5.45, "PBEsol": 5.15, "RPBE": 5.09, "optB86b-vdW": 5.1}, "highest saddle over the guest's own element, eV": {"r²SCAN": 9.13, "PBEsol": 8.72, "RPBE": 8.54, "optB86b-vdW": 8.56}, "directions": "That barrier is for travel within the (0 0 1) plane or any equivalent.", "migration barrier in all three dimensions (an upper bound), eV": {"r²SCAN": 3.88, "PBEsol": 3.94, "RPBE": 3.6, "optB86b-vdW": 3.77}, "agreement": "r²SCAN, PBEsol, RPBE and optB86b-vdW put the migration barrier from 3.45 to 3.69 eV, a spread of 7% of r²SCAN's value."}, "rates": {"about": "Each is log₁₀ of a rate in s⁻¹, as ν exp(−E/kT) with that functional's energy. ν is 16 THz, the frequency in a sine-shaped well of the limiting hop's r²SCAN height, length and mass. That leaves out the entropy and the number of equivalent hops, which can add two or more decades, and an error of 0.1 eV is 0.75 decades at 400 °C.", "one interstitial's passages over the highest saddle": {"100 °C": {"r²SCAN": -36.6, "PBEsol": -34.9, "RPBE": -33.4, "optB86b-vdW": -33.6}, "400 °C": {"r²SCAN": -14.4, "PBEsol": -13.5, "RPBE": -12.6, "optB86b-vdW": -12.7}, "800 °C": {"r²SCAN": -4.1, "PBEsol": -3.5, "RPBE": -3.0, "optB86b-vdW": -3.1}}}, "the lowest form, in r²SCAN": {"form": "The guest lies off the sites, 1.3 Å from the nearest. Empty or shared site: C (1.3 Å from the guest). An atom of C (3.6 Å from the guest) lies off the sites, 2.15 Å from an atom of Ta.", "guest's nearest atoms' distances, Å": {"Ta": [2.32, 2.32, 2.32, 2.97, 2.97, 2.97, 3.02, 3.02, 3.02]}, "guest's Bader charge, e": -2.03, "guest's Bader volume, Å³": 21.4, "guest's moment, μB": 0.0, "relaxation volume, Å³": 20.9, "atoms around the guest (x y z from it, Å)": "Ta 2.01 -1.16 0.03; Ta -2.01 -1.16 0.03; Ta 0.00 2.32 0.03; Ta -1.54 0.89 2.38; Ta 1.54 0.89 2.38; Ta 0.00 -1.78 2.38; Ta 1.54 0.89 -2.43; Ta 0.00 -1.78 -2.43; Ta -1.55 0.89 -2.43; C -1.60 2.78 -1.29; C -1.61 -2.77 -1.29; C 3.20 -0.01 -1.29; C 1.61 -2.77 -1.29; C 1.60 2.78 -1.29; C -3.20 -0.01 -1.29"}, "the highest saddle, in r²SCAN": {"on a hop in which": "an atom of C moves 2.36 Å", "guest's nearest atoms' distances, Å": {"Ta": [2.32, 2.33, 2.38, 2.88, 2.92, 2.93]}, "guest's Bader charge, e": -2.0, "guest's Bader volume, Å³": 21.8, "guest's moment, μB": 0.0, "relaxation volume, Å³": 23.8, "atoms around the guest (x y z from it, Å)": "Ta 2.18 -0.75 -0.26; Ta -2.13 -0.95 0.01; Ta -0.20 2.37 0.01; Ta -0.17 -1.64 2.36; Ta 1.38 1.03 2.35; Ta -0.13 -1.62 -2.44; Ta -1.71 1.03 2.36; Ta 1.24 1.32 -2.54; Ta -1.72 1.04 -2.48; C 1.50 -2.58 -1.31; C -1.74 -2.60 -1.31; Ta -0.11 -3.41 -0.07"}, "path": {"about": "Energies here are r²SCAN's with the quicker settings, over form A, which is the lowest with the final ones. These hops can be repeated without end, and each round advances the guest by 3.11 Å along [1 0 0] on average.", "forms": {"A": {"energy, eV": 0.0, "form": "The guest lies off the sites, 1.3 Å from the nearest. Empty or shared site: C (1.3 Å from the guest). An atom of C (3.6 Å from the guest) lies off the sites, 2.15 Å from an atom of Ta."}, "B": {"energy, eV": 1.71, "form": "The guest is on a site of C, 0.07 Å from its centre. An atom of C (2.3 Å from the guest) lies off the sites, 2.23 Å from an atom of Ta."}, "C": {"energy, eV": 0.69, "form": "The guest lies off the sites, 1.36 Å from the nearest. Empty or shared sites: C (1.4 Å from the guest), Ta (1.6 Å from the guest), C (3.3 Å from the guest). An atom of Ta (2.3 Å from the guest) lies off the sites, 2.28 Å from an atom of C. An atom of C (3.7 Å from the guest) lies off the sites, 2.13 Å from an atom of Ta. An atom of C (4.7 Å from the guest) lies off the sites, 2.13 Å from an atom of Ta."}}, "hops": [{"from": "B", "to": "A", "in which": "the guest moves 1.37 Å", "top, eV": 1.77}, {"from": "A", "to": "C", "in which": "an atom of C moves 2.36 Å", "top, eV": 3.63}, {"from": "C", "to": "C", "in which": "the guest moves 2.88 Å and an atom of Ta moves 1.55 Å", "top, eV": 2.61}, {"from": "C", "to": "A", "in which": "an atom of C moves 2.36 Å", "top, eV": 3.63}, {"from": "A", "to": "B", "in which": "the guest moves 1.37 Å", "top, eV": 1.77}]}, "run_times": ["r²SCAN relaxation of the perfect supercell, in our DFT code (108 atoms): 64 s on 16 vCPUs (AMD EPYC).", "r²SCAN single points at the full cutoff, on the fine mesh with a search for lower electronic states, and on the coarse mesh, in our DFT code (108 atoms): 375 s on 32 vCPUs (AMD EPYC).", "single points in PBEsol, RPBE, optB86b-vdW, in our DFT code (108 atoms): 182 s on 8 vCPUs (Intel Xeon).", "relaxations of a reference crystal or molecule in each functional, in our DFT code, 8 runs (1 to 8 atoms): 8 to 325 s each on 8 vCPUs (AMD EPYC, Intel Xeon).", "a search for forms and paths with the learned potential PET-OMat-S 1.0, which only proposes structures (109 atoms): 1,294 s on 8 vCPUs (AMD EPYC).", "a stretch of the search for the lowest path, which is many r²SCAN relaxations and elastic bands, in our DFT code, 2 runs (109 atoms): 286 to 642 s each on one H100.", "a search for forms and paths with the learned potential PET-MAD-S 1.6, which only proposes structures (109 atoms): 2,230 s on 8 vCPUs (Intel Xeon).", "r²SCAN single points at the full cutoff, on the fine mesh with a search for lower electronic states, and on the coarse mesh, in our DFT code, 4 runs (109 atoms): 36 to 40 s each on one H100.", "single points in PBEsol, RPBE, optB86b-vdW, in our DFT code (109 atoms): 28 s on one H100."]}